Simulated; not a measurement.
{"series": "Clusters of 5 atoms on fluorinated α-Al₂O₃(0001), with 15.3 bridging F per nm²", "what_changes": "the metal", "about": "These values are gathered from the members' own records, and the series may have further members that aren't given here. A pair of members is compared in the methods that have both. The methods disagree on it if two put it in opposite orders, each by more than any stated margin, and it's otherwise too close to tell if one is within that margin. Signs are counted likewise. A percentage is null where the mean size is within the margin. Agreement between methods doesn't show that they're right.", "quantities": [{"quantity": "heaped less flat, for the whole cluster (positive if flat is lower), in eV", "methods_and_checks": ["Slab DFT in our DFT code, on the lowest flat and heaped clusters that a search with learned potentials and DFT found. Each semilocal method relaxed those, and any hybrid's or VASP's values are single points. A positive binding is a gain. One that breaks or much stretches a bond of the slab counts as reacted, and is used only where no other was found, or where most clusters react. A cluster is heaped if an atom sits on top of others, or stands over 1.2 Å above one and clearly further from the slab, so an upright one counts. Any other is called flat, and can be tilted, puckered or even three-dimensional. Either may be a saddle. This method missed our own marks against measurements. In r²SCAN+rVV10, dimers' binding on metals had a median error of 47% (0.09 eV; always guessing the measured median gives 34%), too strong in 6 of 14, with the right sign in 10 of 11 changes over 0.1 eV. Lone atoms' binding, nearly all on metals, had a median error of 26% (0.53 eV; always guessing the measured median gives 15%), too strong in 21 of 26, with the right sign in 48 of 62 changes over 0.1 eV. Whether the flat cluster of six is the lower gave the observed wetting in 50 of 59 pairs, and wrongly said 'wets' in 9 and 'does not wet' in 0, while guessing that metals alone are wetted gets 50. No nitride, silica or passivated face was among these. The search can miss a form's lowest cluster, and the slab, its mesh or a sheet's cell can be too small. A search of twice the effort from another seed, on 25 random pairs whose surface mostly stays intact, ended over 0.1 eV lower for 8 of 129 structures and as much higher for 1 (by at most 1.2 eV, or 11% of that one's binding against free atoms). It found 6 forms that the first hadn't, and missed 3. With a denser mesh (and a metal one layer thicker) or a wider sheet, the binding per atom of 12 clusters of four against free atoms moved by at most 0.09 eV (2%). Heaped less flat moved by at most 0.11 eV (10% of its mean size), but for one case whose new search missed the lowest heap, by 2.0 eV."], "members": [{"member": "Cu", "note": "Its own record lists doubts.", "r²SCAN+rVV10": -0.05, "PBEsol": -0.07, "rev-vdW-DF2": 0.18}, {"member": "Ir", "note": "Its flat form's atoms differ in height by 1.1 Å, so that form isn't a level layer. Its own record lists doubts.", "r²SCAN+rVV10": -0.18, "PBEsol": -0.26, "rev-vdW-DF2": 0.01}, {"member": "Rh", "note": "Its flat form's atoms differ in height by 1.0 Å, so that form isn't a level layer. Its own record lists doubts.", "r²SCAN+rVV10": -1.15, "PBEsol": -1.28, "rev-vdW-DF2": -1.12}], "agreement": {"margin": 0.05, "all methods": {"on_each_member's_sign": {"agree": 1, "disagree": 1, "too_close_to_tell": 1}, "on_each_pair's_order": {"agree": 3, "disagree": 0}}, "PBEsol against r²SCAN+rVV10": {"on_each_member's_sign": {"agree": 2, "disagree": 0, "too_close_to_tell": 1}, "on_each_pair's_order": {"agree": 3, "disagree": 0}, "mean_difference": -0.0767, "mean_absolute_difference_as_percent_of_the_mean_size": 16.7, "mean_absolute_difference_in_changes_between_members_as_percent_of_their_mean_size": 10.0}, "rev-vdW-DF2 against r²SCAN+rVV10": {"on_each_member's_sign": {"agree": 1, "disagree": 0, "too_close_to_tell": 2}, "on_each_pair's_order": {"agree": 3, "disagree": 0}, "mean_difference": 0.15, "mean_absolute_difference_as_percent_of_the_mean_size": 32.6, "mean_absolute_difference_in_changes_between_members_as_percent_of_their_mean_size": 18.2}}}, {"quantity": "binding per atom, against lone adatoms, in eV", "methods_and_checks": ["Slab DFT in our DFT code, on the lowest flat and heaped clusters that a search with learned potentials and DFT found. Each semilocal method relaxed those, and any hybrid's or VASP's values are single points. A positive binding is a gain. One that breaks or much stretches a bond of the slab counts as reacted, and is used only where no other was found, or where most clusters react. A cluster is heaped if an atom sits on top of others, or stands over 1.2 Å above one and clearly further from the slab, so an upright one counts. Any other is called flat, and can be tilted, puckered or even three-dimensional. Either may be a saddle. This method missed our own marks against measurements. In r²SCAN+rVV10, dimers' binding on metals had a median error of 47% (0.09 eV; always guessing the measured median gives 34%), too strong in 6 of 14, with the right sign in 10 of 11 changes over 0.1 eV. Lone atoms' binding, nearly all on metals, had a median error of 26% (0.53 eV; always guessing the measured median gives 15%), too strong in 21 of 26, with the right sign in 48 of 62 changes over 0.1 eV. Whether the flat cluster of six is the lower gave the observed wetting in 50 of 59 pairs, and wrongly said 'wets' in 9 and 'does not wet' in 0, while guessing that metals alone are wetted gets 50. No nitride, silica or passivated face was among these. The search can miss a form's lowest cluster, and the slab, its mesh or a sheet's cell can be too small. A search of twice the effort from another seed, on 25 random pairs whose surface mostly stays intact, ended over 0.1 eV lower for 8 of 129 structures and as much higher for 1 (by at most 1.2 eV, or 11% of that one's binding against free atoms). It found 6 forms that the first hadn't, and missed 3. With a denser mesh (and a metal one layer thicker) or a wider sheet, the binding per atom of 12 clusters of four against free atoms moved by at most 0.09 eV (2%). Heaped less flat moved by at most 0.11 eV (10% of its mean size), but for one case whose new search missed the lowest heap, by 2.0 eV."], "members": [{"member": "Cu", "note": "Its own record lists doubts.", "r²SCAN+rVV10": 1.83, "PBEsol": 1.93, "rev-vdW-DF2": 1.65}, {"member": "Ir", "note": "Its flat form's atoms differ in height by 1.1 Å, so that form isn't a level layer. Its own record lists doubts.", "r²SCAN+rVV10": 3.5, "PBEsol": 4.36, "rev-vdW-DF2": 3.84}, {"member": "Mo", "note": "A reacted structure lies 0.9 eV lower in r²SCAN+rVV10. Its own record lists doubts.", "r²SCAN+rVV10": 2.19, "PBEsol": 3.48, "rev-vdW-DF2": 3.17}, {"member": "Rh", "note": "Its flat form's atoms differ in height by 1.0 Å, so that form isn't a level layer. Its own record lists doubts.", "r²SCAN+rVV10": 2.56, "PBEsol": 3.45, "rev-vdW-DF2": 3.02}, {"member": "Ru", "r²SCAN+rVV10": 2.85, "PBEsol": 4.0, "rev-vdW-DF2": 3.52}, {"member": "W", "note": "A reacted structure lies 1.2 eV lower in r²SCAN+rVV10. Its own record lists doubts.", "r²SCAN+rVV10": 3.83, "PBEsol": 4.88, "rev-vdW-DF2": 4.56}], "agreement": {"margin": 0.04, "all methods": {"on_each_member's_sign": {"agree": 6, "disagree": 0}, "on_each_pair's_order": {"agree": 14, "disagree": 1}}, "PBEsol against r²SCAN+rVV10": {"on_each_member's_sign": {"agree": 6, "disagree": 0}, "on_each_pair's_order": {"agree": 14, "disagree": 0, "too_close_to_tell": 1}, "mean_difference": 0.89, "mean_absolute_difference_as_percent_of_the_mean_size": 31.9, "mean_absolute_difference_in_changes_between_members_as_percent_of_their_mean_size": 49.1}, "rev-vdW-DF2 against r²SCAN+rVV10": {"on_each_member's_sign": {"agree": 6, "disagree": 0}, "on_each_pair's_order": {"agree": 14, "disagree": 1}, "mean_difference": 0.5, "mean_absolute_difference_as_percent_of_the_mean_size": 20.0, "mean_absolute_difference_in_changes_between_members_as_percent_of_their_mean_size": 50.5}}}, {"quantity": "energy per atom over the bulk metal, in eV", "methods_and_checks": ["Slab DFT in our DFT code, on the lowest flat and heaped clusters that a search with learned potentials and DFT found. Each semilocal method relaxed those, and any hybrid's or VASP's values are single points. A positive binding is a gain. One that breaks or much stretches a bond of the slab counts as reacted, and is used only where no other was found, or where most clusters react. A cluster is heaped if an atom sits on top of others, or stands over 1.2 Å above one and clearly further from the slab, so an upright one counts. Any other is called flat, and can be tilted, puckered or even three-dimensional. Either may be a saddle. This method missed our own marks against measurements. In r²SCAN+rVV10, dimers' binding on metals had a median error of 47% (0.09 eV; always guessing the measured median gives 34%), too strong in 6 of 14, with the right sign in 10 of 11 changes over 0.1 eV. Lone atoms' binding, nearly all on metals, had a median error of 26% (0.53 eV; always guessing the measured median gives 15%), too strong in 21 of 26, with the right sign in 48 of 62 changes over 0.1 eV. Whether the flat cluster of six is the lower gave the observed wetting in 50 of 59 pairs, and wrongly said 'wets' in 9 and 'does not wet' in 0, while guessing that metals alone are wetted gets 50. No nitride, silica or passivated face was among these. The search can miss a form's lowest cluster, and the slab, its mesh or a sheet's cell can be too small. A search of twice the effort from another seed, on 25 random pairs whose surface mostly stays intact, ended over 0.1 eV lower for 8 of 129 structures and as much higher for 1 (by at most 1.2 eV, or 11% of that one's binding against free atoms). It found 6 forms that the first hadn't, and missed 3. With a denser mesh (and a metal one layer thicker) or a wider sheet, the binding per atom of 12 clusters of four against free atoms moved by at most 0.09 eV (2%). Heaped less flat moved by at most 0.11 eV (10% of its mean size), but for one case whose new search missed the lowest heap, by 2.0 eV."], "members": [{"member": "Cu", "note": "Its own record lists doubts.", "r²SCAN+rVV10": 2.16, "PBEsol": 2.12, "rev-vdW-DF2": 1.84}, {"member": "Ir", "note": "Its flat form's atoms differ in height by 1.1 Å, so that form isn't a level layer. Its own record lists doubts.", "r²SCAN+rVV10": 3.82, "PBEsol": 3.96, "rev-vdW-DF2": 3.7}, {"member": "Mo", "note": "A reacted structure lies 0.9 eV lower in r²SCAN+rVV10. Its own record lists doubts.", "r²SCAN+rVV10": 3.65, "PBEsol": 3.63, "rev-vdW-DF2": 3.44}, {"member": "Rh", "note": "Its flat form's atoms differ in height by 1.0 Å, so that form isn't a level layer. Its own record lists doubts.", "r²SCAN+rVV10": 3.03, "PBEsol": 3.21, "rev-vdW-DF2": 2.96}, {"member": "Ru", "r²SCAN+rVV10": 3.65, "PBEsol": 3.75, "rev-vdW-DF2": 3.51}, {"member": "W", "note": "A reacted structure lies 1.2 eV lower in r²SCAN+rVV10. Its own record lists doubts.", "r²SCAN+rVV10": 4.36, "PBEsol": 4.26, "rev-vdW-DF2": 4.02}], "agreement": {"margin": 0.04, "all methods": {"on_each_member's_sign": {"agree": 6, "disagree": 0}, "on_each_pair's_order": {"agree": 14, "disagree": 0, "too_close_to_tell": 1}}, "PBEsol against r²SCAN+rVV10": {"on_each_member's_sign": {"agree": 6, "disagree": 0}, "on_each_pair's_order": {"agree": 14, "disagree": 0, "too_close_to_tell": 1}, "mean_difference": 0.0433, "mean_absolute_difference_as_percent_of_the_mean_size": 2.8, "mean_absolute_difference_in_changes_between_members_as_percent_of_their_mean_size": 15.4}, "rev-vdW-DF2 against r²SCAN+rVV10": {"on_each_member's_sign": {"agree": 6, "disagree": 0}, "on_each_pair's_order": {"agree": 14, "disagree": 0, "too_close_to_tell": 1}, "mean_difference": -0.2, "mean_absolute_difference_as_percent_of_the_mean_size": 5.8, "mean_absolute_difference_in_changes_between_members_as_percent_of_their_mean_size": 15.1}}}]}